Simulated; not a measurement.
{"reaction": "Ir(CH2CHCH2)(CO)2 + N2O → IrO(CH2CHCH2)(CO)2 + N2", "what": "Oxidation in the gas: N2O gives its O to the metal.", "abbreviations": {"CH2CHCH2": "allyl"}, "about": "One reaction of two uncharged molecules in the gas. The first is a precursor for atomic layer or chemical vapour deposition, a fragment of one or the product of its earlier exchanges, and the other a co-reactant, etchant, by-product or radical that it may meet. Such reactions run where doses overlap, and are only analogues of those on a surface. The reaction was listed by rule, so the same pair may react faster in another way, and its molecules may never have been made. Each is taken as a monomer, though some, such as BH3 and many of Al's, dimerise. Formulas show which atoms are joined, and no multiple bonds.", "method": {"program": "PySCF 2.15.1, in Gaussian basis sets with density fitting. Elements beyond Kr have scalar-relativistic core potentials, and lighter ones no relativity.", "search": "The learned potential OrbMol-v2 searched each molecule's shapes, conformers and spins. It sought the path from random guesses with the bonds half made, and by drawing the free molecules together, and followed each saddle down on both sides. Isomers of one complex are taken to interconvert freely.", "structures": "The lowest few forms of each molecule and the lowest path's saddles were relaxed in ωB97X-D3(BJ), in def2-TZVP with def2-SVP on C and H. So were that path's intermediates, and the reactants' complex and the deepest one where the potential binds them by over 34 kJ/mol, in one whole spin. That functional also gave the harmonic vibrations (by finite differences), the dipoles, the Mayer bond orders and the Hirshfeld charges, whose free atoms are spherical, spin-restricted Hartree–Fock ones.", "energies": "Single points on those structures in def2-TZVPD, with no counterpoise correction. ωB97M-V is the main method, and each molecule has the spin that is lowest in it. Open shells are unrestricted, and so is a singlet saddle, pair's complex or molecule with a partly filled d shell, where ωB97X-D3(BJ) finds that lower. Those states were tested for stability only in that functional, from which the others start. The d⁰ molecules of Cr, Ru and Os were tested too, unless a doubt says otherwise, but are taken as open shells only where all four functionals prefer that by 8 kJ/mol or more, since exact exchange favours it. Other singlet molecules are restricted and untested. r²SCAN has no exact exchange, and usually puts barriers too low. Spin–orbit coupling is left out, but for the levels of free O, OH and halogen atoms, which are from separate first-order PBE0 runs in our DFT code.", "CCSD(T)": "On restricted Hartree–Fock orbitals with a frozen core, in def2-TZVPP, plus MP2's change on going to def2-QZVPP. It isn't extrapolated to a complete basis. Transition metals' outer s and p shells, and the d shells of Ga to Br and In to I, are correlated in these valence bases with no counterpoise correction, which overbinds their saddles and complexes (by up to 26 kJ/mol, or 39%, in a few tests in MP2).", "thermal_terms": "Ideal gases at 1 bar, of rigid rotors with unscaled harmonic vibrations, each in one conformer. The entropy of modes under about 100 cm⁻¹ is damped by Grimme's formula. All the methods share these terms.", "rates": "Transition-state theory from the free reactants over each saddle, with Eckart's tunnelling. That is in series with their meeting, as hard spheres 5 Å across, and with the products' parting, by detailed balance with such a meeting (or for a single product, with its falling apart at kT/h). They're forward rates, in the limit of high pressure, with any complex in a steady state. An error of 10 kJ/mol changes one eightfold at 300 °C. The shared entropies' error can be tenfold too, and isn't in the spread."}, "known_errors": ["Against measurements on small molecules, ωB97M-V missed three of our five marks. Its reaction enthalpies are off by 7 kJ/mol on average (8%) in 27 cases with no transition metal, which passed, and by 20 (24%) in 14 with one, which missed. Its 16 rates of abstraction are off threefold on average, which passed. Its 12 other rates are off twentyfold, and their changes between like cases by 106%, which missed. The worst are its only two of transition metals: Ti(NMe2)4 with NH3 is ten million times too slow, for no known reason, and Fe(CO)4 with H2, which changes spin, 20,000 times too fast. Its 20 activation energies are off by 7 kJ/mol (42%), which missed. In that order CCSD(T), which lacks that Ti case, is off by 6%, 16%, elevenfold, eightfold and 21%. Four more cases have no calculated rate. Nearly all the rates are of silanes and germanes, and none is of Mo, W, Ru, Rh or Ir, nor of an exchange between centres, a silylation, an addition to an oxo or a transfer of O.", "In 47 random cases with a rate, most of them small, a separate search from other random starts gave one over ten times higher in 1 (2%), by 300,000 times, and over ten times lower in 2.", "DFT refines only the potential's lowest saddle for a stage, unless that fails. "], "molecules": {"Ir(CH2CHCH2)(CO)2": {"spin": "singlet", "charges_e": ["Ir -0.00"], "dipole_D": 2.63, "symmetry_number": 1}, "N2O": {"spin": "singlet", "reacting_bonds": ["N–O 1.18 Å, order 1.74"], "charges_e": ["N +0.22"], "dipole_D": 0.16, "symmetry_number": 1}, "IrO(CH2CHCH2)(CO)2": {"spin": "singlet", "reacting_bonds": ["Ir–O 1.74 Å, order 1.71"], "charges_e": ["Ir +0.30"], "dipole_D": 2.85, "symmetry_number": 1}, "N2": {"spin": "singlet", "dipole_D": 0.0, "symmetry_number": 2}}, "reaction_enthalpy_at_298_K_kJ_mol": {"ωB97M-V": -45.3, "PW6B95-D3(BJ)": -32.2, "PBE0-D3(BJ)": -21.7, "r²SCAN-D4": -49.6, "CCSD(T)": -84.5, "range": "62.8 kJ/mol, 135% of their mean size", "signs": "agree"}, "of_which_zero_point_kJ_mol": -6.7, "reaction_entropy_at_298_K_J_mol_K": 16.3, "ωB97M-V_reaction_free_energy_at_1_bar_kJ_mol": {"100 °C": -51.2, "200 °C": -52.6, "300 °C": -54.0, "400 °C": -55.4}, "paths": [{"whole_spin": "singlet", "tries": 672, "path": "The lowest found. A lower one may exist.", "stages": [{"saddle_between": "the reactants' complex and the products' complex, by descents on the potential, which has two saddles like this one, leading one to each side", "imaginary_mode_cm-1": "716i", "enthalpy_over_the_free_reactants_at_298_K_kJ_mol": {"ωB97M-V": 177.6, "PW6B95-D3(BJ)": 180.3, "PBE0-D3(BJ)": 191.0, "r²SCAN-D4": 162.7, "CCSD(T)": 161.1, "range": "29.9 kJ/mol, 17% of their mean size", "signs": "agree"}, "of_which_zero_point_kJ_mol": -7.6, "entropy_at_298_K_J_mol_K": -126.2, "parting": ["N–O 1.64 Å, order 0.54"], "forming": ["Ir–O 2.24 Å, order 0.51"], "other_bonds_between_the_two": ["Ir–N 3.87 Å, order 0.13"], "charge_on_the_first_reactants_atoms_e": 0.21, "structure_Å": "Ir 0.00 0.00 0.00; C 1.39 -0.65 -1.57; H 1.14 -0.61 -2.63; H 1.65 -1.63 -1.16; C 1.90 0.53 -0.95; H 1.87 1.47 -1.52; C 2.06 0.60 0.45; H 2.38 -0.29 1.01; H 2.31 1.57 0.90; C -1.55 -0.82 -0.72; O -2.46 -1.35 -1.16; C -0.78 0.60 1.62; O -1.22 0.94 2.62; N 0.47 -3.97 2.73; N 0.71 -3.28 1.92; O 0.50 -1.93 1.01"}], "lowest_complexes_found": [{"what": "the products' complex", "enthalpy_over_the_free_reactants_at_298_K_kJ_mol": {"ωB97M-V": 54.9, "PW6B95-D3(BJ)": 82.1, "PBE0-D3(BJ)": 92.8, "r²SCAN-D4": 83.4, "range": "37.9 kJ/mol, 48% of their mean size", "signs": "agree"}, "entropy_at_298_K_J_mol_K": -108.6, "parting": ["N–O 3.46 Å, order 0.00"], "forming": ["Ir–O 2.01 Å, order 0.82"], "charge_on_the_first_reactants_atoms_e": 0.3, "spin_on_them": -0.71}]}], "rates": {"°C": [100, 200, 300, 400], "log10_rate_constant_cm3_per_molecule_and_s": {"ωB97M-V": [-37.8, -32.5, -29.0, -26.5], "PW6B95-D3(BJ)": [-38.2, -32.8, -29.2, -26.7], "PBE0-D3(BJ)": [-39.7, -34.0, -30.2, -27.5], "r²SCAN-D4": [-35.7, -30.9, -27.6, -25.3], "CCSD(T)": [-35.5, -30.7, -27.5, -25.2], "range": [4.2, 3.3, 2.7, 2.3]}, "ωB97M-V_log10_chance_per_collision": [-28.4, -23.1, -19.6, -17.2], "ωB97M-V_limited_at_300_°C_by": "a saddle", "ωB97M-V_tunnelling_factor_at_the_highest_saddle": [1.4, 1.2, 1.2, 1.1]}, "doubts": ["N2O's saddles are easily missed. In 49 such reactions of carbonyls, half as many tries again raised three rates (6%) by two to six powers of ten, so a far faster path may exist.", "Some of these results are doubtful; see the notes after them."], "notes_on_the_results": {"doubts": ["A complex mixes spins (⟨S²⟩ is 1.01 in ωB97M-V, for 0), so one determinant describes it poorly, and nothing was projected out."]}, "run_times": ["search over shapes, conformers and spins, with the learned potential OrbMol-v2, 4 runs (2 to 14 atoms): 12 to 95 s each on 4 vCPUs (AMD EPYC, Intel Xeon).", "ωB97X-D3(BJ) relaxations and vibrations, and single points in four functionals, in PySCF (13 atoms): 795 s on 8 vCPUs (AMD EPYC).", "ωB97X-D3(BJ) relaxations and vibrations, and single points in four functionals, in PySCF, 2 runs (2 to 3 atoms): 9 to 39 s each on 4 vCPUs (AMD EPYC).", "ωB97X-D3(BJ) relaxations and vibrations, and single points in four functionals, in PySCF (14 atoms): 2,908 s on 16 vCPUs (Intel Xeon).", "search for a reaction's path, with the learned potential OrbMol-v2, 3 runs (16 atoms): 1,169 to 1,470 s each on 16 vCPUs (AMD EPYC).", "ωB97X-D3(BJ) saddle search and vibrations, and single points in four functionals, in PySCF, 2 runs (16 atoms): 1,273 to 1,570 s each on 8 vCPUs (AMD EPYC).", "ωB97X-D3(BJ) relaxation of a complex, its vibrations, and single points in four functionals, in PySCF (16 atoms): 5,377 s on 8 vCPUs (AMD EPYC).", "CCSD(T) in a triple-zeta basis, and MP2 in that and a quadruple-zeta one, in PySCF, 3 runs (14 to 16 atoms): 5,007 to 6,540 s each on 32 vCPUs (AMD EPYC, Intel Xeon).", "CCSD(T) in a triple-zeta basis, and MP2 in that and a quadruple-zeta one, in PySCF (13 atoms): 3,160 s on 16 vCPUs (Intel Xeon).", "CCSD(T) in a triple-zeta basis, and MP2 in that and a quadruple-zeta one, in PySCF, 2 runs (2 to 3 atoms): 11 to 19 s each on 4 vCPUs (AMD EPYC)."]}